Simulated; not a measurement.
{"step": "NHN* → NH* + N*", "face": "Ir(100)", "method": "r²SCAN+rVV10 single points in two plane-wave PAW programs, our DFT code and VASP 6.6.1 (at 600 eV, mostly on its GW or hard potentials, with real-space projectors and from a rough start in RPBE), on a saddle and the minima on its two sides, as rev-vdW-DF2 made them from a learned potential's path. They share the slab of 80 atoms, the k-mesh and the smearing. Both values are without spin, so that they can be compared. rev-vdW-DF2 found no moment at the saddle, though r²SCAN may have a lower, magnetic state. The minima needn't be the lowest states of the reactants and products, and a star marks what is adsorbed. This tests the programs, and says nothing of the functional's own error.", "bonded": {"before": "N to 2 Ir (×2)", "top": "N to 2 Ir (×2)", "after": "N to 2 Ir (×2)"}, "top_above_the_minimum_before_it_eV": {"our DFT code": 0.56, "VASP": 0.561, "difference": "0.001 eV, 0.2% of their mean size"}, "top_above_the_minimum_after_it_eV": {"our DFT code": 0.774, "VASP": 0.767, "difference": "0.007 eV, 0.9% of their mean size"}, "run_times": ["r²SCAN+rVV10 single point on a slab in our DFT code, with a search for lower electronic states, 3 runs (83 atoms): 168 to 252 s each on 16 vCPUs (AMD EPYC, Intel Xeon)."]}